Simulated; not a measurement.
{"material": "amorphous Si₇₈Al₂₂ oxide", "family": "silicate, aluminate and oxynitride glasses", "design": {"Al": 22, "Mg": 0, "Sr": 0, "La": 0, "Y": 0, "Sc": 0, "Ta": 0, "Ti": 0, "nitrogen": 0}, "nominal_atomic_percent": {"Si": 26.99, "Al": 7.61, "O": 65.4}, "method": "One small cell of this glass, which a learned potential quenched from the melt. r²SCAN in the DFT code relaxed the atoms without spin, in a cell whose volume the potential had set, and HSE06 was run on the result. A gap lies between a cell's highest filled and lowest empty levels at Γ, so tail and defect states count. The formation energy is from the elements' crystals and O₂ and N₂ molecules, with no correction. The quench is many orders of magnitude faster than any real melt's, and the glass has no hydrogen or pores, so a deposited film may be denser or lighter. This composition may crystallise or unmix when it is really melted.", "check_against_measurements": "None of these values has been checked against measurements.", "atoms_in_the_cell": {"Al": 6, "O": 53, "Si": 22}, "shows_crystalline_order": false, "formation_energy_ev_per_atom": -2.933, "r2scan_gap_ev": 5.607, "hse06_gap_ev": 6.697, "relaxation": {"converged": true, "steps": 7, "energy_change_ev": -0.093, "largest_force_left_ev_per_angstrom": 0.034}, "structure_from_the_learned_potential": {"cubic_cell_side_angstrom": 10.615, "positions_angstrom": {"Al": [[2.821, 9.522, 9.105], [10.075, 9.861, 2.539], [9.759, 0.099, 5.44], [0.608, 2.528, 6.128], [6.221, 5.385, 9.811], [3.851, 2.689, 6.976]], "O": [[8.836, 5.84, 2.155], [8.935, 3.363, 3.046], [4.585, 1.101, 7.038], [6.774, 7.529, 2.358], [2.212, 7.751, 4.103], [8.702, 9.829, 8.84], [8.48, 5.302, 6.56], [0.789, 4.043, 6.886], [5.666, 1.302, 0.8], [9.284, 3.626, 8.574], [0.53, 0.685, 6.432], [8.335, 10.3, 6.258], [8.199, 6.912, 4.506], [9.437, 2.137, 5.554], [4.702, 4.035, 6.298], [7.692, 5.694, 9.027], [9.591, 0.73, 3.515], [2.319, 5.067, 4.184], [1.177, 9.65, 2.553], [1.024, 1.47, 1.338], [2.214, 5.927, 8.137], [2.489, 10.266, 4.861], [2.706, 2.881, 2.803], [7.446, 9.139, 0.342], [2.6, 10.019, 7.485], [2.424, 1.997, 6.156], [4.349, 10.549, 9.583], [6.4, 3.734, 10.463], [4.866, 5.881, 8.29], [6.152, 6.264, 5.976], [3.325, 7.906, 9.404], [6.269, 9.8, 7.898], [5.855, 6.858, 0.04], [3.261, 3.258, 8.467], [0.029, 9.32, 4.772], [3.382, 5.233, 10.273], [7.922, 7.882, 7.038], [3.144, 2.691, 0.307], [1.592, 10.184, 10.098], [10.525, 1.637, 9.647], [5.077, 9.207, 1.127], [9.142, 8.457, 2.562], [9.451, 3.727, 0.538], [3.644, 6.46, 5.932], [9.82, 10.31, 0.672], [1.079, 3.951, 9.875], [3.427, 0.491, 1.595], [7.983, 1.242, 10.555], [0.568, 4.556, 2.3], [0.974, 6.468, 5.967], [0.641, 2.886, 4.244], [10.255, 6.026, 8.258], [6.188, 1.703, 8.856]], "Si": [[4.66, 0.062, 0.667], [2.593, 1.86, 1.555], [3.424, 6.362, 9.079], [0.525, 0.566, 0.068], [1.507, 9.214, 4.062], [1.608, 3.916, 3.351], [6.286, 8.116, 0.925], [7.827, 9.436, 7.491], [8.266, 7.189, 2.917], [8.877, 5.155, 8.137], [9.58, 4.439, 1.968], [5.366, 0.466, 8.261], [2.698, 3.783, 9.843], [8.392, 10.283, 10.364], [6.605, 2.141, 10.365], [2.301, 6.458, 5.035], [0.882, 5.574, 7.326], [7.714, 6.634, 6.01], [9.675, 2.307, 3.977], [4.848, 5.593, 6.593], [10.241, 3.234, 9.816], [2.161, 0.34, 6.286]]}}, "structure_relaxed_by_dft": {"cubic_cell_side_angstrom": 10.615, "positions_angstrom": {"Al": [[2.802, 9.52, 9.1], [10.088, 9.829, 2.606], [9.734, 0.097, 5.45], [0.587, 2.504, 6.14], [6.238, 5.398, 9.789], [3.868, 2.674, 6.978]], "O": [[8.816, 5.834, 2.18], [8.945, 3.347, 3.02], [4.594, 1.069, 7.002], [6.759, 7.531, 2.353], [2.194, 7.746, 4.098], [8.692, 9.837, 8.847], [8.53, 5.313, 6.534], [0.771, 4.027, 6.879], [5.675, 1.294, 0.773], [9.294, 3.634, 8.569], [0.518, 0.669, 6.432], [8.307, 10.275, 6.257], [8.19, 6.958, 4.514], [9.41, 2.107, 5.557], [4.679, 4.04, 6.299], [7.7, 5.699, 8.982], [9.577, 0.728, 3.524], [2.316, 5.059, 4.223], [1.194, 9.623, 2.526], [1.038, 1.493, 1.35], [2.252, 5.85, 8.117], [2.456, 10.271, 4.852], [2.7, 2.866, 2.858], [7.422, 9.193, 0.367], [2.571, 9.989, 7.474], [2.416, 1.985, 6.181], [4.327, 10.542, 9.571], [6.407, 3.735, 10.428], [4.868, 5.88, 8.283], [6.17, 6.241, 5.989], [3.297, 7.896, 9.38], [6.261, 9.773, 7.911], [5.893, 6.879, 0.016], [3.318, 3.192, 8.509], [10.611, 9.343, 4.689], [3.409, 5.241, 10.27], [7.931, 7.862, 7.07], [3.157, 2.735, 0.358], [1.581, 10.212, 10.089], [10.531, 1.659, 9.666], [5.04, 9.189, 1.12], [9.146, 8.432, 2.531], [9.478, 3.797, 0.517], [3.657, 6.491, 5.926], [9.824, 10.335, 0.693], [1.109, 3.955, 9.84], [3.433, 0.502, 1.606], [7.984, 1.268, 10.535], [0.573, 4.565, 2.322], [0.988, 6.48, 5.993], [0.612, 2.895, 4.265], [10.276, 6.018, 8.273], [6.167, 1.695, 8.84]], "Si": [[4.659, 0.061, 0.66], [2.605, 1.881, 1.583], [3.432, 6.353, 9.071], [0.527, 0.582, 0.091], [1.506, 9.212, 4.045], [1.601, 3.917, 3.384], [6.282, 8.135, 0.926], [7.818, 9.423, 7.501], [8.246, 7.196, 2.919], [8.897, 5.159, 8.116], [9.592, 4.451, 1.98], [5.356, 0.45, 8.241], [2.728, 3.792, 9.842], [8.4, 10.308, 10.373], [6.594, 2.144, 10.333], [2.302, 6.465, 5.051], [0.889, 5.559, 7.328], [7.725, 6.634, 6.017], [9.656, 2.298, 3.977], [4.842, 5.597, 6.581], [10.263, 3.262, 9.81], [2.152, 0.333, 6.287]]}}, "run_times": ["a learned potential's quench at 7 K/ps in LAMMPS, 4 melts to a run, 4 runs (399 to 401 atoms): 3,013 to 4,747 s each on 4 vCPUs (AMD EPYC).", "a learned potential's quench of 6 small cells in LAMMPS (81 atoms): 221 s on 4 vCPUs (AMD EPYC).", "r²SCAN relaxation, 6 runs (78 to 81 atoms): 23 to 43 s each on 16 vCPUs (AMD EPYC).", "r²SCAN single point, 6 runs (78 to 81 atoms): 6 to 9 s each on 16 vCPUs (AMD EPYC).", "HSE06 single point, 6 runs (78 to 81 atoms): 12 to 26 s each on 16 vCPUs (AMD EPYC)."]}